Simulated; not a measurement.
{"formula": "Ba2AuP3", "space_group": "P2_1/c", "property": "Bader charges", "method": {"name": "r²SCAN+rVV10, with Bader's analysis of the density", "program": "our DFT code", "known_error": "In our tests on over 100 crystals, our DFT code's and VASP's mean charges of an element differed by 0.01 e in the median, and by about 0.3 e at most, in perchlorates, where our DFT code's match a calculation with all the electrons."}, "notes": ["Sites are numbered by element in the order of the structure's list, and are given only where an element's atoms differ by 0.05 e or more.", "A Bader charge is not an oxidation state: in a salt it's usually smaller, and in an alloy it also counts how the atoms share the space.", "Our own script averages the atoms' charges, and gives any maximum of the density on a bond between two like atoms of a non-metal or metalloid to those atoms.", "The values leave out spin–orbit coupling."], "caution": "The crystal's structure or ground state is in some doubt; see the notes after the results.", "values": {"mean_charges_e": {"Ba": 1.35, "Au": -0.54, "P": -0.72}, "charges_of_unlike_sites_e": {"P1": -0.79, "P2": -0.72, "P3": -0.64}, "mean_basin_volumes_Å3": {"Ba": 26.3, "Au": 25.9, "P": 25.0}}, "structure": {"cell": {"a": 6.516, "b": 7.207, "c": 13.066, "beta": 91.95}, "sites": [["Ba", "4e", 0.1238, 0.2342, 0.1706], ["Ba", "4e", 0.3363, 0.7416, 0.0598], ["Au", "4e", 0.3712, 0.5859, 0.3139], ["P", "4e", 0.1791, 0.1238, 0.9216], ["P", "4e", 0.1664, 0.073, 0.3982], ["P", "4e", 0.409, 0.5791, 0.8106]], "relaxed_in": "r²SCAN+rVV10", "starting_structure": "a guess, made by putting other elements into another crystal's structure, and relaxing or resizing it with learned potentials"}, "ground_state": {"method": "r²SCAN+rVV10", "program": "our DFT code", "energy_above_hull_meV_per_atom": 0, "magnetic_order": "none"}, "notes_on_the_results": {"notes": ["The remaining notes are on the crystal's structure and ground state.", "At its size, the gap in r²SCAN+rVV10 is typically 20 to 40% too narrow, by our tests, and can be under half the real one."]}, "run_times": {"this_property": ["Our DFT code, r²SCAN+rVV10 single point with Bader charges (24 atoms, 64 k-points): 29 s on 16 vCPUs (AMD EPYC)."]}}